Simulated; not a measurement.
{"material": "I4₁/amd Sn(100) on Fddd Ag₂SeO₄(011)", "family": "metals on semiconductors and insulators", "design": {"substrate": "Ag2SeO4", "film": "Sn", "fit": 1}, "method": "One abrupt interface between two stoichiometric slabs in vacuum, at 0 K, with the film strained to the substrate. Indices are on the axes of each space group's standard setting. Each crystal was relaxed beforehand in r²SCAN+rVV10 in VASP. The learned potential PET-MAD ranked its faces and endings, and with D3 chose the arrangement, and but for magnetic metals and some other magnets set the film's thinning and inner displacements and each slab's far face, which DFT holds as they are. r²SCAN+rVV10 in our DFT code (PAW, 480 eV, dipole correction) relaxed up to 6 Å on each side of the interface, and the same atoms of each slab alone, for up to three pairs of endings. The values are those of the pair with the highest work of separation less the cost of its two cuts, which is the potential's less what the bare slabs gain in DFT. Band edges are those of the unstrained bulk crystals in HSE06, plus any spin–orbit shift from r²SCAN in VASP, lined up by the atoms' potentials in each slab's middle, and followed to the interface along any field there.", "check_against_measurements": {"summary": "The barriers were compared with published measurements on 249 pairs, whatever face was measured and with a pair's two barriers related by its measured gap, and were 0.45 eV off for electrons and 0.53 for holes (root mean square), with the largest misses on wide gaps. Their differences between two substrates under one metal beat predicting none, though for electrons only narrowly without the gaps of over 5 eV, but those between two metals on one substrate didn't: they were 0.44 eV off against 0.38, though 70% of those measured at 0.2 eV or more had the right sign. The works were compared with those of 62 pairs, mostly from liquid drops on ceramics or glass and then raised by 28% (the median by which the solid metals' calculated surface energies exceed their liquids' measured surface tensions), and were 0.76 J/m² too high on average, most of all on nitrides, SiC and diamond, and their differences were worse than predicting none (1.04 against 0.54 J/m²). The dipole is unchecked. Where two metals' barriers were calculated to differ by 0.65 eV or more, the measured difference was typically a third of that, so a ranking of metals is the calculation's, and may not hold in real contacts. The 25 electron barriers that were calculated at 0.6 eV or less, with 1.5 eV or more for holes, were 0.5 eV too low on average. About a fifth of the library was added after this comparison: most of its magnets, ordered alloys and semimetals, every crystal of over 24 atoms, and those with Pr, Nd or a noble gas. Eleven electron barriers with those metals, seven of them Cr's, were then 0.77 eV off, or 0.43 without Cr on BN, which was 2.2 eV too low. Three more were stopped unfinished.", "properties": {"electron barrier": {"bar": "missed, with an error in a change of substrate of 0.63 eV, against a bar of 0.40 and 1.31 for predicting no change", "least_change_taken_as_resolved": "0.65 eV"}, "hole barrier": {"bar": "missed, with an error in a change of substrate of 0.80 eV, against a bar of 0.40 and 1.71 for predicting no change", "least_change_taken_as_resolved": "0.8 eV"}}, "failed": {"a barrier's change between two metals on one substrate": "an error of 0.44 eV, against a bar of 0.40 and 0.38 for predicting no change", "work of separation": "an error in a change of 1.04 J/m², against a bar of 0.45 and 0.54 for predicting no change"}}, "known_limit": "Against measurements of liquid metals on crystals with a gap, this method's works of separation did worse than predicting no change. They are those of ideal, clean faces, and can be many times the measured ones, above all on diamond, SiC and nitrides. Our DFT code often warns that a k-mesh, which is shifted off Γ, lacks the crystal's symmetry. For 107 bulk crystals with that warning, the HSE06 gaps were within 0.1 eV of VASP's. Its effect on the slabs is untested.", "warnings": ["Nothing tests how far the two crystals would react in time, or whether this interface could be grown. Other faces, endings or oxygen contents can give very different values."], "caution": "Some of these results are doubtful; see the notes after them.", "substrate": {"formula": "Ag2SeO4", "space_group": "Fddd", "lattice_lengths_A": [5.957, 10.39, 12.924], "face": "(011)", "cells_in_the_ending": 1, "outer_planes_before_relaxing": "Ag₂O₂, Se₂O₂ at 1.4 Å, O₂ at 1.7 Å, Ag₂O₂ at 2.9 Å", "on_the_relaxed_bare_face": "each element's outermost atom lies at a depth of 0.0 Å for O, 0.5 Å for Ag and 1.3 Å for Se", "hse06_gap_eV": 2.03, "r2scan_rvv10_gap_without_spin_orbit_coupling_eV": 0.72, "spin_orbit_coupling_included": true, "bare_ionisation_energy_eV": 7.1, "bare_electron_affinity_eV": 5.06}, "film": {"formula": "Sn", "space_group": "I4_1/amd", "lattice_lengths_A": [5.836, 5.836, 3.185], "face": "(100)", "cells_in_the_ending": 1, "outer_planes_before_relaxing": "Sn₂, Sn₂ at 2.9 Å", "note": "The lattice lengths are the unstrained crystal's, and the bare levels the strained film's.", "bare_work_function_eV": 4.17}, "fit": "5 cells of Sn(100) on 2 of Ag₂SeO₄(011), with [010] along [100], in 98.8 Å² and 208 atoms; the film is strained by +4.1% and +2.1% in the plane and −4.2% along its normal", "values": {"electron_barrier_eV": 0.16, "hole_barrier_eV": 1.87, "work_of_separation_J_per_m2": 0.86, "shortest_distance_across_A": 2.34, "interface_dipole_eV": -1.05}, "standard_errors": {"electron_barrier_eV": 0.2, "hole_barrier_eV": 0.2, "interface_dipole_eV": 0.2}, "definitions": {"electron_barrier_eV": "The substrate's conduction edge less the Fermi level.", "hole_barrier_eV": "The Fermi level less the substrate's valence edge.", "work_of_separation_J_per_m2": "The energy to part the interface into two relaxed slabs, with the film still strained.", "shortest_distance_across_A": "The shortest distance between an atom of the substrate and one of the film.", "interface_dipole_eV": "How far joining raises the film's levels against the substrate's, from where a common vacuum level puts them.", "standard_errors": "Rough allowances for tied endings, a field in a slab, charge in r²SCAN's bands or a semimetal's gap on the k-mesh. They aren't statistical, and leave out the method's own error."}, "search": ["the learned potential PET-MAD, with D3's dispersion, relaxed 32 placings, and has a work of separation of 0.82 J/m² for this one", "Ag₂SeO₄ ends, before relaxing and in one cell of its face, in Ag₂O₂, Se₂O₂ at 1.4 Å, O₂ at 1.7 Å, Ag₂O₂ at 2.9 Å", "Sn ends, before relaxing and in one cell of its face, in Sn₂, Sn₂ at 2.9 Å"], "other_endings": [], "bonding": "shortest distance across 2.34 Å (Sn–O, the film's atom first); contacts within 1.17 times their covalent radii and 0.7 Å of both atoms' shortest: Sn–O 1.0 per nm² at 2.34 Å, Sn–Ag 9.1 per nm² at 2.69–3.05 Å", "structure": {"cell_A": [[5.957, 0.0, 0.0], [0.0, 16.583, 0.0], [0.0, 0.0, 48.0]], "symbols": "Ag Ag O O O O Se Se O O O O Ag Ag Ag Ag O O O O Se Se O O O O Ag Ag Ag Ag O O O O Se Se O O O O Ag Ag Ag Ag O O O O Se Se O O O O Ag Ag Ag Ag O O O O Se Se O O O O Ag Ag Ag Ag O O O O Se Se O O O O Ag Ag Ag Ag O O O O Se Se O O O O Ag Ag Ag Ag O O O O Se Se O O O O Ag Ag Ag Ag O O O O Se Se O O O O Ag Ag Ag Ag O O O O Se Se O O O O Ag Ag Ag Ag O O O O Se Se O O O O Ag Ag Ag Ag O O O O Se Se O O O O Ag Ag Sn Sn Sn Sn Sn Sn Sn Sn Sn Sn Sn Sn Sn Sn Sn Sn Sn Sn Sn Sn Sn Sn Sn Sn Sn Sn Sn Sn Sn Sn Sn Sn Sn Sn Sn Sn Sn Sn Sn Sn", "substrate_atoms": 168, "positions_from_the_learned_potential_A": [[4.48, 4.5, 7.81], [2.94, 0.35, 7.81], [0.47, 3.71, 7.3], [0.99, 7.86, 7.29], [4.94, 1.06, 8.37], [2.48, 5.21, 8.36], [1.5, 3.87, 8.57], [5.93, 8.02, 8.58], [2.47, 2.54, 8.72], [4.96, 6.69, 8.74], [0.83, 8.18, 10.0], [0.65, 4.03, 10.0], [2.88, 6.81, 10.09], [4.54, 2.66, 10.09], [1.51, 1.82, 11.16], [5.94, 5.96, 11.16], [3.53, 0.47, 11.3], [3.92, 4.62, 11.3], [2.04, 6.1, 12.49], [5.4, 1.95, 12.49], [4.47, 0.58, 12.67], [2.98, 4.73, 12.67], [5.4, 7.51, 12.84], [2.04, 3.36, 12.84], [3.91, 4.85, 14.04], [3.53, 0.71, 14.04], [5.96, 3.54, 14.14], [1.49, 7.69, 14.14], [4.47, 6.81, 15.24], [2.98, 2.66, 15.24], [0.55, 5.5, 15.34], [0.94, 1.35, 15.34], [5.02, 2.84, 16.54], [2.43, 6.99, 16.54], [1.49, 5.62, 16.72], [0.0, 1.47, 16.72], [2.43, 4.25, 16.89], [5.02, 0.11, 16.89], [0.94, 1.6, 18.09], [0.55, 5.74, 18.09], [2.98, 0.29, 18.19], [4.47, 4.43, 18.19], [1.49, 3.55, 19.29], [0.0, 7.7, 19.29], [3.53, 2.24, 19.39], [3.91, 6.39, 19.39], [2.04, 7.88, 20.59], [5.4, 3.73, 20.59], [4.47, 2.36, 20.77], [2.98, 6.51, 20.77], [5.4, 1.0, 20.94], [2.04, 5.14, 20.94], [3.91, 6.63, 22.14], [3.53, 2.49, 22.14], [5.96, 5.32, 22.24], [1.49, 1.18, 22.24], [4.47, 0.3, 23.34], [2.98, 4.44, 23.34], [0.55, 7.28, 23.44], [0.94, 3.13, 23.44], [5.02, 4.62, 24.64], [2.43, 0.48, 24.64], [1.49, 7.4, 24.81], [0.0, 3.26, 24.81], [2.43, 6.03, 24.99], [5.02, 1.89, 24.99], [0.93, 3.35, 26.19], [0.56, 7.5, 26.2], [2.97, 2.02, 26.28], [4.46, 6.25, 26.28], [1.59, 5.29, 27.29], [5.86, 1.15, 27.35], [3.68, 3.94, 27.46], [3.88, 8.26, 27.51], [2.08, 1.35, 28.69], [5.47, 5.44, 28.73], [4.56, 4.05, 28.85], [2.92, 16.51, 28.88], [5.53, 2.73, 29.09], [2.22, 6.72, 29.02], [3.96, 0.09, 30.18], [3.5, 4.2, 30.15], [0.49, 6.26, 30.6], [1.6, 2.7, 30.48], [4.48, 12.79, 7.81], [2.94, 8.64, 7.81], [0.47, 12.0, 7.3], [0.99, 16.15, 7.29], [4.94, 9.35, 8.37], [2.48, 13.5, 8.36], [1.5, 12.16, 8.57], [5.93, 16.31, 8.58], [2.47, 10.84, 8.72], [4.96, 14.98, 8.74], [0.83, 16.48, 10.0], [0.65, 12.32, 10.0], [2.88, 15.1, 10.09], [4.54, 10.96, 10.09], [1.51, 10.11, 11.16], [5.94, 14.25, 11.16], [3.53, 8.76, 11.3], [3.92, 12.91, 11.3], [2.04, 14.39, 12.49], [5.4, 10.24, 12.49], [4.47, 8.87, 12.67], [2.98, 13.02, 12.67], [5.4, 15.8, 12.84], [2.04, 11.65, 12.84], [3.91, 13.14, 14.04], [3.53, 9.0, 14.04], [5.96, 11.83, 14.14], [1.49, 15.98, 14.14], [4.47, 15.1, 15.24], [2.98, 10.95, 15.24], [0.55, 13.79, 15.34], [0.94, 9.64, 15.34], [5.02, 11.13, 16.54], [2.43, 15.28, 16.54], [1.49, 13.91, 16.72], [0.0, 9.77, 16.72], [2.43, 12.54, 16.89], [5.02, 8.4, 16.89], [0.94, 9.89, 18.09], [0.55, 14.03, 18.09], [2.98, 8.58, 18.19], [4.47, 12.72, 18.19], [1.49, 11.84, 19.29], [0.0, 15.99, 19.29], [3.53, 10.53, 19.39], [3.91, 14.68, 19.39], [2.04, 16.17, 20.59], [5.4, 12.02, 20.59], [4.47, 10.66, 20.77], [2.98, 14.8, 20.77], [5.4, 9.29, 20.94], [2.04, 13.43, 20.94], [3.91, 14.92, 22.14], [3.53, 10.78, 22.14], [5.96, 13.62, 22.24], [1.49, 9.47, 22.24], [4.47, 8.59, 23.34], [2.98, 12.73, 23.34], [0.55, 15.57, 23.44], [0.94, 11.42, 23.44], [5.02, 12.91, 24.64], [2.43, 8.77, 24.64], [1.49, 15.69, 24.81], [0.0, 11.55, 24.81], [2.43, 14.32, 24.99], [5.02, 10.18, 24.99], [0.94, 11.67, 26.19], [0.55, 15.8, 26.19], [2.98, 10.35, 26.34], [4.48, 14.35, 26.38], [1.43, 13.65, 27.38], [0.23, 9.48, 27.31], [3.4, 12.22, 27.77], [3.81, 16.29, 27.51], [2.1, 9.44, 29.16], [5.36, 13.66, 28.88], [4.47, 12.26, 29.04], [3.09, 8.13, 28.96], [5.46, 10.93, 28.98], [1.87, 15.25, 29.12], [4.25, 8.07, 30.18], [3.69, 12.27, 30.52], [5.86, 15.32, 30.49], [0.23, 9.53, 30.67], [3.98, 16.21, 40.71], [1.01, 12.8, 40.7], [1.01, 14.4, 38.07], [3.99, 14.63, 38.07], [4.0, 16.17, 35.3], [1.04, 12.93, 35.36], [1.29, 14.22, 32.57], [4.17, 14.63, 32.73], [3.98, 2.95, 40.71], [1.01, 16.12, 40.7], [1.01, 1.13, 38.07], [3.99, 1.36, 38.07], [3.95, 2.8, 35.26], [1.03, 16.16, 35.14], [0.77, 0.88, 32.4], [3.78, 1.32, 32.48], [3.98, 6.26, 40.71], [1.01, 2.85, 40.7], [1.01, 4.45, 38.07], [3.99, 4.68, 38.07], [3.98, 6.06, 35.34], [0.97, 2.82, 35.19], [0.98, 4.36, 32.6], [3.97, 4.59, 32.4], [3.98, 9.58, 40.71], [1.01, 6.17, 40.7], [1.01, 7.77, 38.07], [3.99, 7.99, 38.07], [4.01, 9.37, 35.34], [1.0, 6.14, 35.26], [1.06, 7.82, 32.74], [3.99, 7.76, 32.5], [3.98, 12.9, 40.71], [1.01, 9.49, 40.7], [1.01, 11.08, 38.07], [3.99, 11.31, 38.07], [4.04, 12.64, 35.1], [1.02, 9.63, 35.23], [1.15, 11.21, 32.66], [4.1, 10.99, 32.37]], "relaxed_positions_A": [[4.48, 4.5, 7.81], [2.94, 0.35, 7.81], [0.47, 3.71, 7.3], [0.99, 7.86, 7.29], [4.94, 1.06, 8.37], [2.48, 5.21, 8.36], [1.5, 3.87, 8.57], [5.93, 8.02, 8.58], [2.47, 2.54, 8.72], [4.96, 6.69, 8.74], [0.83, 8.18, 10.0], [0.65, 4.03, 10.0], [2.88, 6.81, 10.09], [4.54, 2.66, 10.09], [1.51, 1.82, 11.16], [5.94, 5.96, 11.16], [3.53, 0.47, 11.3], [3.92, 4.62, 11.3], [2.04, 6.1, 12.49], [5.4, 1.95, 12.49], [4.47, 0.58, 12.67], [2.98, 4.73, 12.67], [5.4, 7.51, 12.84], [2.04, 3.36, 12.84], [3.91, 4.85, 14.04], [3.53, 0.71, 14.04], [5.96, 3.54, 14.14], [1.49, 7.69, 14.14], [4.47, 6.81, 15.24], [2.98, 2.66, 15.24], [0.55, 5.5, 15.34], [0.94, 1.35, 15.34], [5.02, 2.84, 16.54], [2.43, 6.99, 16.54], [1.49, 5.62, 16.72], [0.0, 1.47, 16.72], [2.43, 4.25, 16.89], [5.02, 0.11, 16.89], [0.94, 1.6, 18.09], [0.55, 5.74, 18.09], [2.98, 0.29, 18.19], [4.47, 4.43, 18.19], [1.49, 3.55, 19.29], [0.0, 7.7, 19.29], [3.53, 2.24, 19.39], [3.91, 6.39, 19.39], [2.04, 7.88, 20.59], [5.4, 3.73, 20.59], [4.47, 2.36, 20.77], [2.98, 6.51, 20.77], [5.4, 1.0, 20.94], [2.04, 5.14, 20.94], [3.91, 6.63, 22.14], [3.53, 2.49, 22.14], [5.96, 5.32, 22.24], [1.49, 1.18, 22.24], [4.47, 0.3, 23.34], [2.98, 4.44, 23.34], [0.55, 7.28, 23.44], [0.94, 3.13, 23.44], [5.02, 4.62, 24.64], [2.43, 0.48, 24.64], [1.49, 7.4, 24.81], [0.0, 3.26, 24.81], [2.43, 6.03, 24.99], [5.02, 1.89, 24.99], [0.94, 3.36, 26.18], [0.56, 7.51, 26.19], [2.96, 2.01, 26.29], [4.47, 6.22, 26.29], [1.56, 5.27, 27.32], [5.87, 1.13, 27.35], [3.65, 3.94, 27.42], [3.87, 8.24, 27.42], [2.07, 1.34, 28.65], [5.42, 5.45, 28.68], [4.53, 4.04, 28.81], [2.95, 16.52, 28.84], [5.55, 2.76, 28.98], [2.21, 6.73, 28.99], [4.01, 0.13, 30.09], [3.52, 4.14, 30.13], [0.38, 6.37, 30.52], [1.55, 2.75, 30.41], [4.48, 12.79, 7.81], [2.94, 8.64, 7.81], [0.47, 12.0, 7.3], [0.99, 16.15, 7.29], [4.94, 9.35, 8.37], [2.48, 13.5, 8.36], [1.5, 12.16, 8.57], [5.93, 16.31, 8.58], [2.47, 10.84, 8.72], [4.96, 14.98, 8.74], [0.83, 16.48, 10.0], [0.65, 12.32, 10.0], [2.88, 15.1, 10.09], [4.54, 10.96, 10.09], [1.51, 10.11, 11.16], [5.94, 14.25, 11.16], [3.53, 8.76, 11.3], [3.92, 12.91, 11.3], [2.04, 14.39, 12.49], [5.4, 10.24, 12.49], [4.47, 8.87, 12.67], [2.98, 13.02, 12.67], [5.4, 15.8, 12.84], [2.04, 11.65, 12.84], [3.91, 13.14, 14.04], [3.53, 9.0, 14.04], [5.96, 11.83, 14.14], [1.49, 15.98, 14.14], [4.47, 15.1, 15.24], [2.98, 10.95, 15.24], [0.55, 13.79, 15.34], [0.94, 9.64, 15.34], [5.02, 11.13, 16.54], [2.43, 15.28, 16.54], [1.49, 13.91, 16.72], [0.0, 9.77, 16.72], [2.43, 12.54, 16.89], [5.02, 8.4, 16.89], [0.94, 9.89, 18.09], [0.55, 14.03, 18.09], [2.98, 8.58, 18.19], [4.47, 12.72, 18.19], [1.49, 11.84, 19.29], [0.0, 15.99, 19.29], [3.53, 10.53, 19.39], [3.91, 14.68, 19.39], [2.04, 16.17, 20.59], [5.4, 12.02, 20.59], [4.47, 10.66, 20.77], [2.98, 14.8, 20.77], [5.4, 9.29, 20.94], [2.04, 13.43, 20.94], [3.91, 14.92, 22.14], [3.53, 10.78, 22.14], [5.96, 13.62, 22.24], [1.49, 9.47, 22.24], [4.47, 8.59, 23.34], [2.98, 12.73, 23.34], [0.55, 15.57, 23.44], [0.94, 11.42, 23.44], [5.02, 12.91, 24.64], [2.43, 8.77, 24.64], [1.49, 15.69, 24.81], [0.0, 11.55, 24.81], [2.43, 14.32, 24.99], [5.02, 10.18, 24.99], [0.94, 11.68, 26.18], [0.55, 15.8, 26.18], [2.99, 10.35, 26.37], [4.48, 14.32, 26.41], [1.42, 13.63, 27.43], [0.19, 9.46, 27.34], [3.42, 12.24, 27.77], [3.8, 16.3, 27.43], [2.11, 9.44, 29.05], [5.36, 13.7, 28.89], [4.48, 12.29, 29.04], [3.1, 8.12, 28.89], [5.49, 10.98, 28.97], [1.92, 15.25, 29.12], [4.27, 8.1, 30.09], [3.7, 12.29, 30.51], [5.91, 15.38, 30.53], [0.29, 9.52, 30.64], [3.98, 16.2, 40.72], [1.01, 12.79, 40.71], [1.01, 14.38, 38.08], [3.99, 14.61, 38.09], [4.0, 16.25, 35.32], [1.05, 12.81, 35.41], [1.22, 14.23, 32.63], [4.1, 14.71, 32.74], [3.98, 2.93, 40.72], [1.01, 16.11, 40.71], [1.01, 1.12, 38.08], [3.99, 1.34, 38.09], [3.95, 2.8, 35.28], [1.02, 16.11, 35.12], [0.84, 1.0, 32.43], [3.84, 1.26, 32.49], [3.98, 6.25, 40.72], [1.01, 2.84, 40.71], [1.01, 4.43, 38.08], [3.99, 4.66, 38.09], [3.98, 6.17, 35.32], [0.97, 2.86, 35.11], [0.95, 4.44, 32.49], [3.93, 4.53, 32.6], [3.98, 9.57, 40.72], [1.01, 6.16, 40.71], [1.01, 7.75, 38.08], [3.99, 7.98, 38.09], [4.0, 9.39, 35.33], [1.0, 6.08, 35.22], [1.1, 7.77, 32.7], [4.02, 7.83, 32.54], [3.98, 12.88, 40.72], [1.01, 9.47, 40.71], [1.01, 11.07, 38.08], [3.99, 11.29, 38.09], [4.04, 12.63, 34.99], [1.02, 9.56, 35.19], [1.09, 11.24, 32.64], [4.03, 10.94, 32.4]], "largest_force_eV_per_A": 0.024}, "notes_on_the_results": {"warnings": ["The Fermi level has reached r²SCAN's own conduction band, whose carriers hold it back, so the barriers are less sure. The edges are read just behind the relaxed atoms.", "The joined cell has rearranged, moving an atom of Ag in Ag₂SeO₄ by 2.1 Å, and another search could end elsewhere.", "In the joined cell, through much of the slab of Sn, some distances between neighbours have changed by about 0.4 Å beyond any strain, so it may no longer have the structure that is named."]}, "run_times": ["structure search with the learned potential PET-MAD and D3 (208 atoms): 946 s on 16 vCPUs (AMD EPYC).", "r²SCAN+rVV10 potentials and edges of a bulk crystal in our DFT code (14 atoms): 7 s on 16 vCPUs (AMD EPYC).", "HSE06 band edges of a bulk crystal in our DFT code (14 atoms): 20 s on 16 vCPUs (AMD EPYC).", "r²SCAN+rVV10 relaxation of a slab in our DFT code, 3 runs (40 to 208 atoms): 62 to 1,095 s each on 16 vCPUs (AMD EPYC).", "r²SCAN+rVV10 single point of a slab in our DFT code (208 atoms): 229 s on 60 vCPUs (AMD EPYC).", "r²SCAN+rVV10 single point of a slab in our DFT code, 2 runs (40 to 168 atoms): 35 to 250 s each on 16 vCPUs (AMD EPYC)."]}